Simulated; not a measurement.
{"material": "P-4m2 Si₃Ge(112) [diamond structure (110)] on F-43m SiGe(110)", "family": "junctions of semiconductors and insulators", "design": {"substrate": "SiGe", "film": "Si3Ge", "fit": 1}, "method": "One abrupt interface between two stoichiometric slabs in vacuum, at 0 K, with the film strained to the substrate. Indices are on the axes of each space group's standard setting. Each crystal was relaxed beforehand in r²SCAN+rVV10 in VASP. The learned potential PET-MAD ranked its faces and endings, and with D3 chose the arrangement, and but for magnetic metals and some other magnets set the film's thinning and inner displacements and each slab's far face, which DFT holds as they are. r²SCAN+rVV10 in our DFT code (PAW, 480 eV, dipole correction) relaxed up to 6 Å on each side of the interface, and the same atoms of each slab alone, for up to three pairs of endings. The values are those of the pair with the highest work of separation less the cost of its two cuts, which is the potential's less what the bare slabs gain in DFT. Band edges are those of the unstrained bulk crystals in HSE06, plus any spin–orbit shift from r²SCAN in VASP, lined up by the atoms' potentials in each slab's middle, and followed to the interface along any field there.", "check_against_measurements": {"summary": "The valence offsets were compared with published measurements on 103 pairs, whatever face was measured, and the conduction offsets on 40, many of them derived from measured gaps. They were 0.91 and 0.93 eV off (root mean square). Half of the valence offsets were within 0.38 eV, but 19 missed by over 1 eV, and the worst by 3.9 eV. Sorted afterwards, those with a face that is said to be made neutral by a partly filled plane, or with a warning of a field, did no better than predicting no change, and those with a gap of over 6 eV were about 1.2 eV off. The work and the dipole are unchecked. About a fifth of the library was added after this comparison: most of its magnets, ordered alloys and semimetals, every crystal of over 24 atoms, and those with Pr, Nd or a noble gas.", "properties": {"valence offset": {"bar": "missed, with a mean error in a change of 0.92 eV, against a bar of 0.35 and 1.76 for predicting no change", "least_change_taken_as_resolved": "0.95 eV"}, "conduction offset": {"bar": "missed, with a mean error in a change of 0.70 eV, against a bar of 0.35 and 1.42 for predicting no change", "least_change_taken_as_resolved": "0.95 eV"}}}, "known_limit": "Our DFT code often warns that a k-mesh, which is shifted off Γ, lacks the crystal's symmetry. For 107 bulk crystals with that warning, the HSE06 gaps were within 0.1 eV of VASP's. Its effect on the slabs is untested.", "warnings": ["Si₃Ge is a small ordered cell, which stands for a crystal whose mixed atoms are usually disordered. Its gap and band edges may differ from a random one's by a few tenths of an eV.", "Nothing tests how far the two crystals would react in time, or whether this interface could be grown. Other faces, endings or oxygen contents can give very different values."], "caution": "Some of these results are doubtful; see the notes after them.", "substrate": {"formula": "SiGe", "space_group": "F-43m", "lattice_lengths_A": [5.53, 5.53, 5.53], "face": "(110)", "cells_in_the_ending": 1, "outer_planes_before_relaxing": "SiGe, SiGe at 2.0 Å", "on_the_relaxed_bare_face": "each element's outermost atom lies at a depth of 0.0 Å for Ge and 0.8 Å for Si", "hse06_gap_eV": 1.01, "r2scan_rvv10_gap_without_spin_orbit_coupling_eV": 0.72, "spin_orbit_coupling_included": true, "bare_ionisation_energy_eV": 5.15, "bare_electron_affinity_eV": 4.15}, "film": {"formula": "Si3Ge", "space_group": "P-4m2", "lattice_lengths_A": [3.868, 3.868, 5.496], "face": "(112)", "cells_in_the_ending": 1, "outer_planes_before_relaxing": "Si₃Ge, Si₃Ge at 2.0 Å", "on_the_relaxed_bare_face": "each element's outermost atom lies at a depth of 0.0 Å for Ge and 0.3 Å for Si", "note": "The lattice lengths are the unstrained crystal's, and the bare levels the strained film's.", "hse06_gap_eV": 0.82, "r2scan_rvv10_gap_without_spin_orbit_coupling_eV": 0.47, "spin_orbit_coupling_included": true, "bare_ionisation_energy_eV": 5.27, "bare_electron_affinity_eV": 4.45}, "fit": "1 cell of Si₃Ge(112) on 2 of SiGe(110), with [1-10] along [001], in 43.3 Å² and 104 atoms; the film is strained by +1.1% and +0.9% in the plane and −0.5% along its normal", "values": {"valence_offset_eV": -0.21, "conduction_offset_eV": -0.39, "work_of_separation_J_per_m2": 3.28, "shortest_distance_across_A": 2.35, "interface_dipole_eV": -0.09, "alignment": "staggered (type II), with the lower conduction edge in Si₃Ge and the higher valence edge in SiGe"}, "standard_errors": {}, "definitions": {"valence_offset_eV": "The film's valence edge less the substrate's.", "conduction_offset_eV": "The film's conduction edge less the substrate's.", "work_of_separation_J_per_m2": "The energy to part the interface into two relaxed slabs, with the film still strained.", "shortest_distance_across_A": "The shortest distance between an atom of the substrate and one of the film.", "interface_dipole_eV": "How far joining raises the film's levels against the substrate's, from where a common vacuum level puts them."}, "search": ["the learned potential PET-MAD, with D3's dispersion, relaxed 32 placings, and has a work of separation of 3.25 J/m² for this one", "SiGe ends, before relaxing and in one cell of its face, in SiGe, SiGe at 2.0 Å", "Si₃Ge ends, before relaxing and in one cell of its face, in Si₃Ge, Si₃Ge at 2.0 Å", "Si₃Ge's indices are on its ordered cell's axes, and its (112) is the (110) face of its parent diamond structure", "the far face of SiGe, away from the interface, is capped with hydrogen, which the count of atoms includes", "the far face of Si₃Ge, away from the interface, is capped with hydrogen, which the count of atoms includes"], "other_endings": [], "bonding": "shortest distance across 2.35 Å (Si–Si, the film's atom first); contacts within 1.17 times their covalent radii and 0.7 Å of both atoms' shortest: Si–Si 4.6 per nm² at 2.35 Å, Si–Ge 2.3 per nm² at 2.41 Å, Ge–Ge 2.3 per nm² at 2.44 Å", "structure": {"cell_A": [[0.0, 5.53, 0.0], [-7.821, 0.0, 0.0], [0.0, 0.0, 60.48]], "symbols": "Ge Si Ge Si Ge Si Ge Si Ge Si Ge Si Ge Si Ge Si Ge Si Ge Si Ge Si Ge Si H H Ge Si Ge Si Ge Si Ge Si Ge Si Ge Si Ge Si Ge Si Ge Si Ge Si Ge Si Ge Si H H Si Ge Si Si Si Ge Si Si Si Ge Si Si Si Ge Si Si Si Ge Si Si Si Ge Si Si Si Ge Si Si Si Ge Si Si Si Ge Si Si Si Ge Si Si Si Ge Si Si Si Ge Si Si H H H H", "substrate_atoms": 52, "positions_from_the_learned_potential_A": [[-1.95, 2.75, 7.95], [-7.81, 1.4, 7.94], [-3.9, 0.0, 9.87], [-1.95, 4.15, 9.87], [-1.95, 2.77, 11.83], [-3.91, 1.38, 11.83], [-3.91, 0.0, 13.78], [-1.96, 4.15, 13.78], [-1.96, 2.77, 15.74], [-3.91, 1.38, 15.74], [-3.91, 5.53, 17.69], [-1.96, 4.15, 17.69], [-1.96, 2.77, 19.65], [-3.91, 1.38, 19.65], [-3.91, 0.0, 21.6], [-1.96, 4.15, 21.6], [-1.96, 2.77, 23.56], [-3.91, 1.38, 23.56], [-3.91, 5.53, 25.51], [-1.96, 4.15, 25.52], [-1.96, 2.76, 27.47], [-3.92, 1.38, 27.47], [-3.92, 5.51, 29.4], [-1.95, 4.14, 29.45], [-1.95, 3.64, 6.7], [-7.81, 0.52, 6.73], [-5.86, 2.75, 7.95], [-3.9, 1.4, 7.94], [-7.81, 0.0, 9.87], [-5.86, 4.15, 9.87], [-5.86, 2.77, 11.83], [-7.82, 1.38, 11.83], [0.0, 0.0, 13.78], [-5.87, 4.15, 13.78], [-5.87, 2.77, 15.74], [0.0, 1.38, 15.74], [0.0, 5.53, 17.69], [-5.87, 4.15, 17.69], [-5.87, 2.77, 19.65], [0.0, 1.38, 19.65], [0.0, 0.0, 21.6], [-5.87, 4.15, 21.6], [-5.87, 2.77, 23.56], [0.0, 1.38, 23.56], [-0.0, 5.53, 25.51], [-5.87, 4.14, 25.52], [-5.87, 2.76, 27.47], [-0.01, 1.38, 27.46], [-0.0, 0.01, 29.42], [-5.88, 4.13, 29.44], [-5.86, 3.64, 6.7], [-3.9, 0.52, 6.73], [-0.08, 5.48, 52.54], [-5.9, 4.18, 52.52], [-2.03, 4.17, 52.51], [-3.94, 0.01, 52.51], [-2.03, 2.75, 50.64], [-0.05, 1.39, 50.64], [-3.97, 1.4, 50.61], [-5.9, 2.77, 50.61], [-4.0, 5.53, 48.72], [-2.01, 4.17, 48.71], [-5.93, 4.15, 48.69], [-0.03, 0.01, 48.68], [-5.96, 2.76, 46.79], [-3.96, 1.41, 46.78], [-0.07, 1.39, 46.77], [-1.99, 2.79, 46.76], [-0.08, 5.52, 44.86], [-5.91, 4.17, 44.86], [-2.01, 4.16, 44.84], [-3.94, 0.02, 44.83], [-2.03, 2.76, 42.93], [-0.04, 1.41, 42.93], [-3.96, 1.39, 42.91], [-5.88, 2.79, 42.91], [-3.97, 5.52, 41.01], [-1.98, 4.17, 41.0], [-5.91, 4.16, 40.98], [-0.01, 0.02, 40.98], [-5.92, 2.76, 39.08], [-3.93, 1.41, 39.07], [-0.03, 1.39, 39.06], [-1.95, 2.79, 39.05], [-0.05, 5.52, 37.15], [-5.87, 4.17, 37.14], [-1.98, 4.16, 37.13], [-3.9, 0.02, 37.12], [-1.99, 2.77, 35.23], [-0.01, 1.4, 35.21], [-3.93, 1.4, 35.21], [-5.86, 2.78, 35.19], [-3.95, 0.01, 33.31], [-1.97, 4.17, 33.28], [-5.88, 4.17, 33.29], [-7.81, 0.01, 33.26], [-5.9, 2.8, 31.37], [-3.93, 1.42, 31.39], [-0.0, 1.42, 31.38], [-1.94, 2.76, 31.34], [-0.07, 0.81, 53.76], [-5.88, 3.29, 53.78], [-2.05, 3.34, 53.75], [-3.93, 0.86, 53.74]], "relaxed_positions_A": [[-1.95, 2.75, 7.95], [-7.81, 1.4, 7.94], [-3.9, 0.0, 9.87], [-1.95, 4.15, 9.87], [-1.95, 2.77, 11.83], [-3.91, 1.38, 11.83], [-3.91, 0.0, 13.78], [-1.96, 4.15, 13.78], [-1.96, 2.77, 15.74], [-3.91, 1.38, 15.74], [-3.91, 5.53, 17.69], [-1.96, 4.15, 17.69], [-1.96, 2.77, 19.65], [-3.91, 1.38, 19.65], [-3.91, 0.0, 21.6], [-1.96, 4.15, 21.6], [-1.96, 2.77, 23.56], [-3.91, 1.38, 23.56], [-3.91, 5.53, 25.51], [-1.96, 4.14, 25.52], [-1.96, 2.76, 27.47], [-3.91, 1.37, 27.47], [-3.92, 5.5, 29.41], [-1.95, 4.13, 29.44], [-1.95, 3.64, 6.7], [-7.81, 0.52, 6.73], [-5.86, 2.75, 7.95], [-3.9, 1.4, 7.94], [-7.81, 0.0, 9.87], [-5.86, 4.15, 9.87], [-5.86, 2.77, 11.83], [-7.82, 1.38, 11.83], [0.0, 0.0, 13.78], [-5.87, 4.15, 13.78], [-5.87, 2.77, 15.74], [0.0, 1.38, 15.74], [0.0, 5.53, 17.69], [-5.87, 4.15, 17.69], [-5.87, 2.77, 19.65], [0.0, 1.38, 19.65], [0.0, 0.0, 21.6], [-5.87, 4.15, 21.6], [-5.87, 2.77, 23.56], [0.0, 1.38, 23.56], [-0.0, 5.52, 25.51], [-5.87, 4.14, 25.52], [-5.87, 2.76, 27.48], [-0.01, 1.38, 27.46], [-0.01, 0.01, 29.43], [-5.88, 4.14, 29.44], [-5.86, 3.64, 6.7], [-3.9, 0.52, 6.73], [-0.07, 5.5, 52.57], [-5.89, 4.2, 52.56], [-2.02, 4.19, 52.54], [-3.93, 0.02, 52.54], [-2.02, 2.77, 50.67], [-0.04, 1.41, 50.67], [-3.96, 1.41, 50.65], [-5.89, 2.79, 50.64], [-3.99, 5.54, 48.75], [-2.0, 4.19, 48.74], [-5.92, 4.17, 48.73], [-0.02, 0.03, 48.71], [-5.95, 2.77, 46.83], [-3.96, 1.42, 46.82], [-0.06, 1.41, 46.8], [-1.98, 2.8, 46.8], [-0.07, 5.54, 44.9], [-5.9, 4.19, 44.89], [-2.01, 4.17, 44.88], [-3.93, 0.03, 44.87], [-2.02, 2.77, 42.97], [-0.03, 1.42, 42.96], [-3.95, 1.41, 42.95], [-5.87, 2.8, 42.94], [-3.97, 5.54, 41.04], [-1.97, 4.19, 41.03], [-5.9, 4.17, 41.02], [0.0, 0.03, 41.01], [-5.91, 2.77, 39.11], [-3.92, 1.42, 39.1], [-0.02, 1.41, 39.09], [-1.94, 2.8, 39.08], [-0.04, 5.54, 37.18], [-5.87, 4.19, 37.18], [-1.97, 4.17, 37.16], [-3.89, 0.03, 37.15], [-1.99, 2.79, 35.24], [-0.01, 1.41, 35.24], [-3.92, 1.41, 35.23], [-5.86, 2.79, 35.22], [-3.94, 0.02, 33.32], [-1.97, 4.18, 33.29], [-5.87, 4.18, 33.3], [-7.81, 0.02, 33.29], [-5.9, 2.8, 31.37], [-3.93, 1.42, 31.38], [0.0, 1.41, 31.38], [-1.94, 2.77, 31.36], [-0.07, 0.83, 53.8], [-5.87, 3.31, 53.81], [-2.05, 3.35, 53.78], [-3.92, 0.87, 53.77]], "largest_force_eV_per_A": 0.019}, "notes_on_the_results": {"warnings": ["Alone, the slab of SiGe has states deep in its gap, as a face that isn't fully reconstructed does. Its bare levels, the dipole and the work may therefore be far from a real surface's, and so may the line-up where the crystals hardly bond.", "Alone, the slab of Si₃Ge has states deep in its gap, as a face that isn't fully reconstructed does. Its bare levels, the dipole and the work may therefore be far from a real surface's, and so may the line-up where the crystals hardly bond."]}, "run_times": ["structure search with the learned potential PET-MAD and D3 (104 atoms): 300 s on 16 vCPUs (AMD EPYC).", "r²SCAN+rVV10 potentials and edges of a bulk crystal in our DFT code, 2 runs (2 to 4 atoms): 3 to 4 s each on 16 vCPUs (AMD EPYC).", "HSE06 band edges of a bulk crystal in our DFT code, 2 runs (2 to 4 atoms): 4 to 7 s each on 16 vCPUs (AMD EPYC).", "r²SCAN+rVV10 relaxation of a slab in our DFT code, 3 runs (52 to 104 atoms): 56 to 102 s each on 16 vCPUs (AMD EPYC).", "r²SCAN+rVV10 single point of a slab in our DFT code, 3 runs (52 to 104 atoms): 20 to 106 s each on 16 vCPUs (AMD EPYC)."]}